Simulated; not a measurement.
{"formula": "Bi4F15", "space_group": "R-3c", "property": "Bader charges", "method": {"name": "r²SCAN, with Bader's analysis of the density", "program": "our DFT code", "known_error": "In our tests on over 100 crystals, our DFT code's and VASP's mean charges of an element differed by 0.01 e in the median, and by about 0.3 e at most, in perchlorates, where our DFT code's match a calculation with all the electrons."}, "notes": ["Sites are numbered by element in the order of the structure's list, and are given only where an element's atoms differ by 0.05 e or more.", "A Bader charge is not an oxidation state: in a salt it's usually smaller, and in an alloy it also counts how the atoms share the space.", "Our own script averages the atoms' charges, and gives any maximum of the density on a bond between two like atoms of a non-metal or metalloid to those atoms.", "Electrons between the atoms, as in an electride, count as an atom's unless the density has a maximum there.", "The values leave out spin–orbit coupling.", "The remaining notes are on the crystal's structure and ground state.", "Without a U, r²SCAN can turn an insulating oxide or halide with moments into a metal.", "r²SCAN can give a metal moments that are too large, or that the real one lacks, and can choose the wrong order."], "caution": "The crystal's structure or ground state is in some doubt; see the notes after the results.", "structure": {"cell": {"a": 13.17, "c": 11.868}, "sites": [["Bi", "6a", 0, 0, 0.25], ["Bi", "18e", 0.4223, 0, 0.25], ["F", "18e", 0.7249, 0, 0.25], ["F", "36f", 0.0575, 0.4766, 0.633], ["F", "36f", 0.0611, 0.1414, 0.1494]], "relaxed_in": "r²SCAN", "starting_structure": "a guess, made by putting other elements into another crystal's structure, and relaxing or resizing it with learned potentials"}, "values": {"mean_charges_e": {"Bi": 2.58, "F": -0.69}, "charges_of_unlike_sites_e": {"Bi1": 3.01, "Bi2": 2.44, "F1": -0.72, "F2": -0.71, "F3": -0.65}, "mean_basin_volumes_Å3": {"Bi": 14.3, "F": 15.6}}, "ground_state": {"method": "r²SCAN", "program": "our DFT code", "energy_above_hull_meV_per_atom": 3, "magnetic_order": "ferromagnetic", "kind_of_order_is_decided_in_this_method": false}, "notes_on_the_results": {"notes": ["The basins leave out 2% of the cell, where the density is under 0.001 electrons per bohr³.", "The remaining notes are on the crystal's structure and ground state.", "The magnetic order is undecided, since the lowest states are too close to rank with confidence.", "The ground state's Fermi level lies about 0.3 eV below a gap of about 1.0 eV, with 2 holes between them for every 38 atoms.", "By the formula's charges, its Bi has a partly filled s shell, so in the real crystal those ions may split into two valences, and have no moments. In our tests the lowest forms of BaBiO₃, SrBiO₃ and BiO₂ had two Bi sites and no moments."]}, "run_times": {"this_property": ["Our DFT code, r²SCAN single point with Bader charges (38 atoms, 160 k-points, spin-polarised): 2.0 min on 16 vCPUs (AMD EPYC)."]}}